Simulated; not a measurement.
{"material": "R-3m PdCoO₂(0001) on P-3m1 Ge₂Sb₂Te₅(0001)", "family": "metals on semiconductors and insulators", "design": {"substrate": "Ge2Sb2Te5", "film": "PdCoO2", "fit": 1}, "method": "One abrupt interface between two stoichiometric slabs in vacuum, at 0 K, with the film strained to the substrate. Indices are on the axes of each space group's standard setting. Each crystal was relaxed beforehand in r²SCAN+rVV10 in VASP. The learned potential PET-MAD ranked its faces and endings, and with D3 chose the arrangement, and but for magnetic metals and some other magnets set the film's thinning and inner displacements and each slab's far face, which DFT holds as they are. r²SCAN+rVV10 in our DFT code (PAW, 480 eV, dipole correction) relaxed up to 6 Å on each side of the interface, and the same atoms of each slab alone, for up to three pairs of endings. The values are those of the pair with the highest work of separation less the cost of its two cuts, which is the potential's less what the bare slabs gain in DFT. Band edges are those of the unstrained bulk crystals in HSE06, plus any spin–orbit shift from r²SCAN in VASP, lined up by the atoms' potentials in each slab's middle, and followed to the interface along any field there.", "check_against_measurements": {"summary": "The barriers were compared with published measurements on 249 pairs, whatever face was measured and with a pair's two barriers related by its measured gap, and were 0.45 eV off for electrons and 0.53 for holes (root mean square), with the largest misses on wide gaps. Their differences between two substrates under one metal beat predicting none, though for electrons only narrowly without the gaps of over 5 eV, but those between two metals on one substrate didn't: they were 0.44 eV off against 0.38, though 70% of those measured at 0.2 eV or more had the right sign. The works were compared with those of 62 pairs, mostly from liquid drops on ceramics or glass and then raised by 28% (the median by which the solid metals' calculated surface energies exceed their liquids' measured surface tensions), and were 0.76 J/m² too high on average, most of all on nitrides, SiC and diamond, and their differences were worse than predicting none (1.04 against 0.54 J/m²). The dipole is unchecked. Where two metals' barriers were calculated to differ by 0.65 eV or more, the measured difference was typically a third of that, so a ranking of metals is the calculation's, and may not hold in real contacts. The 25 electron barriers that were calculated at 0.6 eV or less, with 1.5 eV or more for holes, were 0.5 eV too low on average. About a fifth of the library was added after this comparison: most of its magnets, ordered alloys and semimetals, every crystal of over 24 atoms, and those with Pr, Nd or a noble gas. Eleven electron barriers with those metals, seven of them Cr's, were then 0.77 eV off, or 0.43 without Cr on BN, which was 2.2 eV too low. Three more were stopped unfinished.", "properties": {"electron barrier": {"bar": "missed, with an error in a change of substrate of 0.63 eV, against a bar of 0.40 and 1.31 for predicting no change", "least_change_taken_as_resolved": "0.65 eV"}, "hole barrier": {"bar": "missed, with an error in a change of substrate of 0.80 eV, against a bar of 0.40 and 1.71 for predicting no change", "least_change_taken_as_resolved": "0.8 eV"}}, "failed": {"a barrier's change between two metals on one substrate": "an error of 0.44 eV, against a bar of 0.40 and 0.38 for predicting no change", "work of separation": "an error in a change of 1.04 J/m², against a bar of 0.45 and 0.54 for predicting no change"}}, "known_limit": "Against measurements of liquid metals on crystals with a gap, this method's works of separation did worse than predicting no change. They are those of ideal, clean faces, and can be many times the measured ones, above all on diamond, SiC and nitrides.", "warnings": ["Spin–orbit coupling may close or invert Ge₂Sb₂Te₅'s gap, which these edges don't allow for, so they may be out by a few tenths of an eV.", "Ge₂Sb₂Te₅ is a small ordered cell, which stands for a crystal whose mixed atoms are usually disordered. Its gap and band edges may differ from a random one's by a few tenths of an eV.", "Nothing tests how far the two crystals would react in time, or whether this interface could be grown. Other faces, endings or oxygen contents can give very different values."], "caution": "Some of these results are doubtful; see the notes after them.", "substrate": {"formula": "Ge2Sb2Te5", "space_group": "P-3m1", "lattice_lengths_A": [4.243, 4.243, 17.33], "face": "(0001)", "cells_in_the_ending": 1, "outer_planes_before_relaxing": "Te, Sb at 1.7 Å", "on_the_relaxed_bare_face": "each element's outermost atom lies at a depth of 0.0 Å for Te, 1.7 Å for Sb and 5.4 Å for Ge", "hse06_gap_eV": 0.33, "r2scan_rvv10_gap_without_spin_orbit_coupling_eV": 0.37, "spin_orbit_coupling_included": true, "bare_ionisation_energy_eV": 4.68, "bare_electron_affinity_eV": 4.35}, "film": {"formula": "PdCoO2", "space_group": "R-3m", "lattice_lengths_A": [2.817, 2.817, 17.74], "face": "(0001)", "cells_in_the_ending": 1, "outer_planes_before_relaxing": "Pd, O at 2.0 Å, Co at 3.0 Å", "on_the_relaxed_bare_face": "each element's outermost atom lies at a depth of 0.0 Å for Pd, 2.0 Å for O and 3.0 Å for Co", "note": "The lattice lengths are the unstrained crystal's, and the bare levels the strained film's.", "bare_work_function_eV": 4.49}, "fit": "9 cells of PdCoO₂(0001) on 4 of Ge₂Sb₂Te₅(0001), with [11-20] along [11-20], in 62.4 Å² and 144 atoms; the film is strained by +0.4% and +0.4% in the plane and +0.1% along its normal", "values": {"electron_barrier_eV": 0.03, "hole_barrier_eV": 0.3, "work_of_separation_J_per_m2": 2.49, "shortest_distance_across_A": 2.48, "interface_dipole_eV": 0.11}, "standard_errors": {}, "definitions": {"electron_barrier_eV": "The substrate's conduction edge less the Fermi level.", "hole_barrier_eV": "The Fermi level less the substrate's valence edge.", "work_of_separation_J_per_m2": "The energy to part the interface into two relaxed slabs, with the film still strained.", "shortest_distance_across_A": "The shortest distance between an atom of the substrate and one of the film.", "interface_dipole_eV": "How far joining raises the film's levels against the substrate's, from where a common vacuum level puts them."}, "search": ["the learned potential PET-MAD, with D3's dispersion, relaxed 32 placings of 2 pairs of endings, and has a work of separation of 2.21 J/m² for this one", "Ge₂Sb₂Te₅ ends, before relaxing and in one cell of its face, in Te, Sb at 1.7 Å", "PdCoO₂ ends, before relaxing and in one cell of its face, in Pd, O at 2.0 Å, Co at 3.0 Å"], "other_endings": [], "bonding": "shortest distance across 2.48 Å (Pd–Te, the film's atom first); contacts within 1.17 times their covalent radii and 0.7 Å of both atoms' shortest: Pd–Te 16.0 per nm² at 2.48–2.86 Å, Pd–Sb 1.6 per nm² at 2.61 Å", "structure": {"cell_A": [[8.487, 0.0, 0.0], [-4.243, 7.35, 0.0], [0.0, 0.0, 57.6]], "symbols": "Te Sb Te Ge Te Ge Te Sb Te Te Sb Te Ge Te Ge Te Sb Te Te Sb Te Ge Te Ge Te Sb Te Te Sb Te Ge Te Ge Te Sb Te Te Sb Te Ge Te Ge Te Sb Te Te Sb Te Ge Te Ge Te Sb Te Te Sb Te Ge Te Ge Te Sb Te Te Sb Te Ge Te Ge Te Sb Te O Co O Pd O Co O Pd O Co O Pd O Co O Pd O Co O Pd O Co O Pd O Co O Pd O Co O Pd O Co O Pd O Co O Pd O Co O Pd O Co O Pd O Co O Pd O Co O Pd O Co O Pd O Co O Pd O Co O Pd O Co O Pd", "substrate_atoms": 72, "positions_from_the_learned_potential_A": [[2.12, 1.23, 7.01], [0.01, 0.0, 8.72], [0.0, 2.45, 10.73], [2.12, 1.22, 12.39], [0.0, 0.0, 14.11], [0.0, 2.45, 15.83], [2.12, 1.22, 17.49], [0.0, 0.0, 19.52], [0.0, 2.45, 21.22], [2.12, 1.22, 24.33], [0.0, 0.0, 26.04], [0.0, 2.45, 28.07], [2.12, 1.22, 29.72], [0.0, 0.0, 31.44], [0.0, 2.45, 33.16], [2.12, 1.24, 34.86], [4.29, 7.21, 36.96], [-0.07, 2.29, 38.73], [0.0, 4.9, 7.01], [-2.12, 3.68, 8.72], [-2.12, 6.13, 10.73], [0.0, 4.9, 12.39], [-2.12, 3.67, 14.11], [-2.12, 6.12, 15.83], [0.0, 4.9, 17.49], [-2.12, 3.67, 19.52], [-2.12, 6.12, 21.22], [0.0, 4.9, 24.33], [-2.12, 3.67, 26.04], [-2.12, 6.12, 28.07], [0.0, 4.9, 29.72], [-2.12, 3.67, 31.44], [-2.12, 6.12, 33.16], [-0.02, 4.93, 34.77], [-2.1, 3.68, 36.81], [-1.91, 6.1, 38.72], [6.37, 1.23, 7.01], [4.25, 0.0, 8.72], [4.25, 2.45, 10.73], [6.36, 1.22, 12.39], [4.24, 0.0, 14.11], [4.24, 2.45, 15.83], [6.36, 1.22, 17.49], [4.24, 0.0, 19.52], [4.24, 2.45, 21.22], [6.36, 1.22, 24.33], [4.24, 0.0, 26.04], [4.24, 2.45, 28.07], [6.36, 1.22, 29.72], [4.24, 0.0, 31.44], [4.24, 2.45, 33.16], [6.4, 1.22, 34.9], [-0.03, 7.33, 36.65], [4.21, 2.46, 38.41], [4.25, 4.9, 7.01], [2.13, 3.68, 8.72], [2.12, 6.13, 10.73], [4.24, 4.9, 12.39], [2.12, 3.67, 14.11], [2.12, 6.12, 15.83], [4.24, 4.9, 17.49], [2.12, 3.67, 19.52], [2.12, 6.12, 21.22], [4.24, 4.9, 24.33], [2.12, 3.67, 26.04], [2.12, 6.12, 28.07], [4.24, 4.9, 29.72], [2.12, 3.67, 31.44], [2.12, 6.12, 33.16], [4.22, 4.86, 34.91], [2.05, 3.68, 36.84], [2.04, 6.2, 38.63], [1.27, 4.46, 50.59], [2.68, 5.28, 49.73], [4.1, 6.09, 48.75], [4.1, 6.09, 46.78], [4.1, 6.1, 44.79], [1.27, 4.46, 43.84], [2.7, 5.25, 42.91], [2.7, 5.27, 40.86], [4.1, 4.46, 50.59], [-2.98, 5.28, 49.73], [-1.56, 6.09, 48.75], [-1.56, 6.09, 46.78], [-1.56, 6.09, 44.78], [4.1, 4.45, 43.87], [-3.0, 5.26, 42.91], [-3.0, 5.28, 40.85], [-1.56, 4.46, 50.59], [-0.15, 5.28, 49.73], [1.27, 6.09, 48.75], [1.27, 6.09, 46.78], [1.27, 6.09, 44.78], [-1.56, 4.45, 43.84], [-0.14, 5.26, 42.88], [-0.2, 5.29, 40.73], [2.68, 2.01, 50.59], [4.09, 2.83, 49.73], [5.51, 3.64, 48.75], [5.51, 3.64, 46.78], [5.52, 3.63, 44.8], [2.68, 2.0, 43.85], [4.1, 2.83, 42.91], [4.12, 2.78, 40.86], [5.51, 2.01, 50.59], [-1.56, 2.83, 49.73], [-0.15, 3.64, 48.75], [-0.15, 3.64, 46.78], [-0.15, 3.63, 44.78], [5.51, 2.0, 43.84], [-1.58, 2.83, 42.89], [-1.53, 2.82, 40.81], [-0.15, 2.01, 50.59], [1.27, 2.83, 49.73], [2.68, 3.64, 48.75], [2.68, 3.64, 46.78], [2.68, 3.64, 44.8], [-0.15, 2.0, 43.82], [1.29, 2.83, 42.9], [1.27, 2.84, 40.83], [-0.15, 6.91, 50.59], [5.51, 0.38, 49.73], [6.92, 1.19, 48.75], [6.93, 1.19, 46.78], [6.93, 1.19, 44.78], [-0.14, 6.9, 43.82], [5.51, 0.38, 42.87], [5.56, 0.3, 40.76], [2.68, 6.91, 50.59], [-0.15, 0.38, 49.73], [1.27, 1.19, 48.75], [1.27, 1.19, 46.78], [1.26, 1.19, 44.78], [2.68, 6.91, 43.83], [-0.14, 0.36, 42.87], [-0.13, 0.44, 40.76], [-2.98, 6.91, 50.59], [2.68, 0.38, 49.73], [4.1, 1.19, 48.75], [4.1, 1.19, 46.78], [4.1, 1.18, 44.79], [-2.98, 6.91, 43.83], [2.69, 0.39, 42.88], [2.66, 0.34, 40.79]], "relaxed_positions_A": [[2.12, 1.23, 7.01], [0.01, 0.0, 8.72], [0.0, 2.45, 10.73], [2.12, 1.22, 12.39], [0.0, 0.0, 14.11], [0.0, 2.45, 15.83], [2.12, 1.22, 17.49], [0.0, 0.0, 19.52], [0.0, 2.45, 21.22], [2.12, 1.22, 24.33], [0.0, 0.0, 26.04], [0.0, 2.45, 28.07], [2.12, 1.22, 29.72], [0.0, 0.0, 31.44], [0.0, 2.45, 33.16], [2.1, 1.22, 34.84], [4.17, 7.51, 38.14], [-0.01, 2.97, 38.75], [0.0, 4.9, 7.01], [-2.12, 3.68, 8.72], [-2.12, 6.13, 10.73], [0.0, 4.9, 12.39], [-2.12, 3.67, 14.11], [-2.12, 6.12, 15.83], [0.0, 4.9, 17.49], [-2.12, 3.67, 19.52], [-2.12, 6.12, 21.22], [0.0, 4.9, 24.33], [-2.12, 3.67, 26.04], [-2.12, 6.12, 28.07], [0.0, 4.9, 29.72], [-2.12, 3.67, 31.44], [-2.12, 6.12, 33.16], [0.04, 4.88, 34.82], [-2.21, 3.76, 36.68], [-1.87, 6.09, 38.75], [6.37, 1.23, 7.01], [4.25, 0.0, 8.72], [4.25, 2.45, 10.73], [6.36, 1.22, 12.39], [4.24, 0.0, 14.11], [4.24, 2.45, 15.83], [6.36, 1.22, 17.49], [4.24, 0.0, 19.52], [4.24, 2.45, 21.22], [6.36, 1.22, 24.33], [4.24, 0.0, 26.04], [4.24, 2.45, 28.07], [6.36, 1.22, 29.72], [4.24, 0.0, 31.44], [4.24, 2.45, 33.16], [6.44, 1.19, 34.83], [-0.04, 7.41, 36.55], [4.31, 2.42, 38.44], [4.25, 4.9, 7.01], [2.13, 3.68, 8.72], [2.12, 6.13, 10.73], [4.24, 4.9, 12.39], [2.12, 3.67, 14.11], [2.12, 6.12, 15.83], [4.24, 4.9, 17.49], [2.12, 3.67, 19.52], [2.12, 6.12, 21.22], [4.24, 4.9, 24.33], [2.12, 3.67, 26.04], [2.12, 6.12, 28.07], [4.24, 4.9, 29.72], [2.12, 3.67, 31.44], [2.12, 6.12, 33.16], [4.25, 4.93, 34.83], [2.2, 3.72, 36.76], [1.77, 6.05, 38.74], [1.31, 4.39, 50.63], [2.73, 5.21, 49.77], [4.14, 6.02, 48.79], [4.14, 6.02, 46.83], [4.14, 6.03, 44.84], [1.31, 4.39, 43.88], [2.75, 5.18, 42.95], [2.73, 5.18, 40.89], [4.14, 4.39, 50.63], [-2.93, 5.21, 49.77], [-1.52, 6.02, 48.79], [-1.52, 6.02, 46.83], [-1.51, 6.02, 44.83], [4.14, 4.38, 43.9], [-2.95, 5.19, 42.94], [-2.9, 5.19, 40.87], [-1.52, 4.39, 50.63], [-0.1, 5.21, 49.77], [1.31, 6.02, 48.79], [1.31, 6.02, 46.83], [1.31, 6.02, 44.83], [-1.51, 4.39, 43.87], [-0.1, 5.2, 42.89], [-0.07, 5.14, 40.62], [2.73, 1.94, 50.63], [4.14, 2.76, 49.77], [5.56, 3.57, 48.79], [5.56, 3.57, 46.83], [5.56, 3.57, 44.84], [2.73, 1.93, 43.9], [4.14, 2.75, 42.94], [4.15, 2.72, 40.9], [5.56, 1.94, 50.63], [-1.52, 2.76, 49.77], [-0.1, 3.57, 48.79], [-0.1, 3.57, 46.83], [-0.1, 3.57, 44.83], [5.56, 1.93, 43.89], [-1.54, 2.74, 42.93], [-1.46, 2.7, 40.85], [-0.1, 1.94, 50.63], [1.31, 2.76, 49.77], [2.73, 3.57, 48.79], [2.73, 3.57, 46.83], [2.72, 3.57, 44.85], [-0.1, 1.93, 43.87], [1.34, 2.74, 42.95], [1.31, 2.7, 40.88], [-0.1, 6.84, 50.63], [5.55, 0.31, 49.77], [6.97, 1.12, 48.79], [6.97, 1.12, 46.83], [6.97, 1.11, 44.83], [-0.1, 6.83, 43.86], [5.55, 0.32, 42.92], [5.6, 0.23, 40.79], [2.73, 6.84, 50.63], [-0.1, 0.31, 49.77], [1.31, 1.12, 48.79], [1.31, 1.12, 46.83], [1.31, 1.11, 44.83], [2.73, 6.84, 43.87], [-0.1, 0.3, 42.9], [-0.09, 0.24, 40.75], [-2.93, 6.84, 50.63], [2.73, 0.31, 49.77], [4.14, 1.12, 48.79], [4.14, 1.12, 46.83], [4.14, 1.11, 44.84], [-2.93, 6.84, 43.87], [2.73, 0.32, 42.93], [2.72, 0.23, 40.82]], "largest_force_eV_per_A": 0.048}, "notes_on_the_results": {"warnings": ["The joined cell has rearranged, moving an atom of Sb in Ge₂Sb₂Te₅ by 1.3 Å, and another search could end elsewhere.", "The crystals have begun to react or mix, and the values include that. These atoms have lost at least half of their shortest bonds to their own crystal, and are bonded to the other: 1 Sb of Ge₂Sb₂Te₅ (from Te to Pd)."]}, "run_times": ["structure search with the learned potential PET-MAD and D3 (144 atoms): 176 s on 16 vCPUs (AMD EPYC).", "r²SCAN+rVV10 potentials and edges of a bulk crystal in our DFT code (9 atoms): 9 s on 16 vCPUs (AMD EPYC).", "HSE06 band edges of a bulk crystal in our DFT code (9 atoms): 17 s on 16 vCPUs (AMD EPYC).", "r²SCAN+rVV10 relaxation of a slab in our DFT code, 3 runs (72 to 144 atoms): 74 to 672 s each on 16 vCPUs (AMD EPYC, Intel Xeon).", "r²SCAN+rVV10 single point of a slab in our DFT code, 3 runs (72 to 144 atoms): 112 to 541 s each on 16 vCPUs (AMD EPYC, Intel Xeon)."]}